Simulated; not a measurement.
{"subject": "Diffusion of Ta in place of Al, with one Al vacancy, along the Σ5 (310)[001] symmetric tilt boundary of IrAl (CsCl type)", "series": ["Vacancies, alone or with a guest, diffusing along the Σ5 (310)[001] symmetric tilt boundary of IrAl (CsCl type), in which the moving element changes", "Diffusion of Ta in place of Al, with one Al vacancy, along grain boundaries of IrAl (CsCl type), in which the boundary changes"], "method": "Plane-wave PAW r²SCAN, at a cutoff of 570 eV, with no spin–orbit coupling, zero-point energy, tunnelling or entropy. The periodic cell has 156 sites and one defect, 9.0 Å from its images. Its size is fixed, as are the atoms at its second boundary, 12.8 Å away. The perfect crystal's cell has 128 sites, and meshes that are about as dense. A learned potential proposed the defect's forms and the hops between them, some of several atoms at once, within about 4.5 Å of the boundary. An optimiser of ours then relaxed on r²SCAN's forces the forms that might be lowest, and the forms and saddles of the lowest routes, aiming at 0.03 eV/Å, on 4 k-points and with a Gaussian smearing of 0.25 eV. Those runs had no spin. It passed by those of the host's hops that the potential, corrected by the case's DFT results, put about 0.3 eV or more under their route's top. Hops in which atoms pass from site to site in a ring round the cell, or that take an antisite about half its width from the rest of the defect, were left out. Each relaxed hop was traced from end to end, in steps that move no atom by more than about 1 Å, so a short one may have no points but its ends and its top. No frequencies were calculated. Each energy is a single point on 26 k-points, with a search for lower electronic states, extrapolated from a smearing of 0.15 eV. There the program solves a few k-points and interpolates to the rest, and the search's trials take a coarser mesh. The other methods are such single points on r²SCAN's deciding structures, on 26 k-points, scaled to their own volume of IrAl: PBEsol (330 eV, lengths × 0.9984) and RPBE (330 eV, lengths × 1.0128). Lengths, charges and moments are r²SCAN's. A route is a chain of hops that carries Ta on without end, at least partly along the named direction, and its migration barrier is its highest point over that defect's lowest form. A guest and its vacancy or extra atom travel together, within about half the cell's width, so routes on which they part are left out. Of the host's atoms only Al was sent from site to site, so forms and routes with antisites weren't sought, though any that turned up count. They could raise or lower the barrier. Each migration barrier counts from the lowest state in its own cell, so where the boundary binds the mover it can have a higher one than the crystal and still carry more.", "known_errors": "In random cases without a gap, a second search, twice as hard and on another potential, changed the easiest direction's value by 0.03 eV on average (2% of the mean value), and by over 0.1 eV in 4 of 32, and the other direction's by 0.02 eV on average (1% of the mean value), and by over 0.1 eV in 3 of 32. In tests, mostly of metals' grain boundaries, a new search in a cell of about twice the area changed the easiest direction's value by 0.15 eV on average (8% of the mean value), and by over 0.1 eV in 7 of 12, and the other direction's by 0.13 eV on average (6% of the mean value), and by over 0.1 eV in 3 of 11. One ordered boundary or interface at 0 K isn't a real one, which is more disordered and has many routes. Perfect IrAl is barely stable against vacancies, and in r²SCAN slightly unstable. ", "lab_check": "Too few measurements could be compared to pass or fail our migration barriers in conducting compounds. The mean error of r²SCAN was 1.56 eV for 3 loosely measured activation energies of guests in films of TiN (205% of their size, with all of ours too high). Such measurements disagree widely, and a film may have open gaps between its grains.", "clean_boundary": {"method": "r²SCAN", "crystal": "CsCl type", "sigma": 5, "disorientation_deg": 36.87, "energy_J_m2": 1.369, "excess_volume_A": 0.5, "work_of_separation_J_m2": 3.67, "roomiest_hole_radius_A": 2.25, "roomiest_hole_radius_in_the_bulk_A": 1.67, "repeat_in_coincidence_cells": 1, "found_by": "A search of 1,011 trials on interatomic potentials, ranked by the learned PET-MAD, varied the grains' slide, the boundary's number of atoms and its repeat, at the crystal's composition. r²SCAN relaxed the lowest candidates, and this is the lowest of those that ended soundly, or the simplest that ties with it."}, "doubts": ["Some of these results are doubtful; see the notes after them."], "in_the_perfect_crystal": [{"defect": "Ta in place of Al, with one Al vacancy", "searched": {"PET-MAD": {"starts": 20, "forms": 5, "paths": 5}, "r²SCAN": {"forms": 3, "paths": 1}}, "forms": [{"form": "A", "Ta": {"neighbours_A": {"Ir": [2.59, 2.59, 2.59, 2.59, 2.66, 2.66, 2.66, 2.66], "Al": [3.01, 3.01, 3.01, 3.01, 3.09]}, "next_atom_beyond_those_A": 4.16, "Voronoi_volume_A3": 14.2, "from_the_nearest_Al_site_A": 0.08, "Bader_charge_e": 1.71}, "emptiest_Al_site_before_it_was_emptied": {"neighbours_A": {"Ir": [2.59, 2.59, 2.59, 2.59, 2.59, 2.59, 2.59, 2.59], "Al": [2.99, 2.99, 2.99, 2.99, 2.99, 2.99]}, "next_atom_beyond_those_A": 4.23, "Voronoi_volume_A3": 13.4}, "nearest_atom_to_that_site_now_A": 2.6, "Ta_to_that_A": 2.92, "over_the_lowest_form_eV": {"r²SCAN": 0.0}}], "main_hops": [{"hop": 1, "between_forms": ["A", "A"], "atoms_that_move_A": [["Ta", 2.84]], "Ta_at_the_top": {"neighbours_A": {"Ir": [2.42, 2.42, 2.42, 2.43]}, "next_atom_beyond_those_A": 3.3, "Voronoi_volume_A3": 18.3, "Bader_charge_e": 1.66}, "top_over_its_two_ends_eV": {"r²SCAN": [4.38, 4.38]}, "top_over_the_lowest_form_eV": {"r²SCAN": 4.38}}], "lowest_route_in_any_direction": {"hops_in_a_repeat": 5, "repeat_A": 2.99, "highest_hop": 1, "migration_barrier_eV": {"r²SCAN": 4.38, "PBEsol": 4.22, "RPBE": 3.91}}}], "at_the_boundary": [{"defect": "Ta in place of Al, with one Al vacancy", "searched": {"PET-MAD": {"starts": 91, "forms": 82, "paths": 125}, "r²SCAN": {"forms": 28, "paths": 17, "further_tops_looked_at": 1}}, "forms": [{"form": "A", "Ta": {"height_A": 0.0, "neighbours_A": {"Ir": [2.65, 2.66, 2.87, 2.87, 2.87, 2.88], "Al": [2.78]}, "next_atom_beyond_those_A": 3.24, "Voronoi_volume_A3": 18.9, "from_the_nearest_Al_site_A": 1.34, "Bader_charge_e": 1.68}, "emptiest_Al_site_before_it_was_emptied": {"height_A": 1.3, "neighbours_A": {"Ir": [2.52, 2.52, 2.55, 2.55, 2.64, 2.64], "Al": [2.6, 2.88, 2.92, 2.99, 2.99, 3.11]}, "next_atom_beyond_those_A": 3.96, "Voronoi_volume_A3": 14.5}, "nearest_atom_to_that_site_now_A": 1.34, "Ta_to_that_A": 1.34, "over_the_lowest_form_eV": {"r²SCAN": 0.0}}, {"form": "B", "Ta": {"height_A": 3.86, "neighbours_A": {"Ir": [2.58, 2.58, 2.61, 2.61, 2.68, 2.68, 2.7, 2.7], "Al": [2.98, 3.01, 3.01, 3.07, 3.18]}, "next_atom_beyond_those_A": 4.05, "Voronoi_volume_A3": 14.5, "from_the_nearest_Al_site_A": 0.14, "Bader_charge_e": 1.73}, "emptiest_Al_site_before_it_was_emptied": {"height_A": 1.3, "neighbours_A": {"Ir": [2.52, 2.52, 2.55, 2.55, 2.64, 2.64], "Al": [2.6, 2.88, 2.92, 2.99, 2.99, 3.11]}, "next_atom_beyond_those_A": 3.96, "Voronoi_volume_A3": 14.5}, "nearest_atom_to_that_site_now_A": 2.26, "Ta_to_that_A": 2.74, "over_the_lowest_form_eV": {"r²SCAN": 0.89}}, {"form": "C", "Ta": {"height_A": 1.14, "neighbours_A": {"Ir": [2.54, 2.56, 2.62, 2.67, 2.7, 2.77], "Al": [2.58, 3.01, 3.02, 3.05, 3.2]}, "next_atom_beyond_those_A": 3.56, "Voronoi_volume_A3": 16.1, "from_the_nearest_Al_site_A": 0.23}, "emptiest_Al_site_before_it_was_emptied": {"height_A": 1.3, "neighbours_A": {"Ir": [2.52, 2.52, 2.55, 2.55, 2.64, 2.64], "Al": [2.6, 2.88, 2.92, 2.99, 2.99, 3.11]}, "next_atom_beyond_those_A": 3.96, "Voronoi_volume_A3": 14.5}, "nearest_atom_to_that_site_now_A": 2.25, "Ta_to_that_A": 2.88, "over_the_lowest_form_eV": {"r²SCAN": 1.21}}, {"form": "D", "Ta": {"height_A": 1.25, "neighbours_A": {"Ir": [2.54, 2.54, 2.6, 2.6, 2.74, 2.74], "Al": [2.64, 3.01, 3.01, 3.03, 3.06]}, "next_atom_beyond_those_A": 3.92, "Voronoi_volume_A3": 15.7, "from_the_nearest_Al_site_A": 0.14}, "emptiest_Al_site_before_it_was_emptied": {"height_A": 4.0, "neighbours_A": {"Ir": [2.58, 2.58, 2.6, 2.6, 2.6, 2.6, 2.64, 2.64], "Al": [2.88, 2.96, 2.99, 2.99, 3.04, 3.04]}, "next_atom_beyond_those_A": 4.15, "Voronoi_volume_A3": 13.5}, "nearest_atom_to_that_site_now_A": 2.59, "Ta_to_that_A": 2.88, "over_the_lowest_form_eV": {"r²SCAN": 1.94}}, {"form": "E", "Ta": {"height_A": 3.97, "neighbours_A": {"Ir": [2.57, 2.57, 2.59, 2.59, 2.68, 2.68, 2.71, 2.71], "Al": [2.91, 3.01, 3.02, 3.06, 3.14]}, "next_atom_beyond_those_A": 4.14, "Voronoi_volume_A3": 14.4, "from_the_nearest_Al_site_A": 0.07, "Bader_charge_e": 1.73}, "emptiest_Al_site_before_it_was_emptied": {"height_A": 3.09, "neighbours_A": {"Ir": [2.49, 2.49, 2.6, 2.6, 2.61, 2.61, 2.63, 2.63]}, "next_atom_beyond_those_A": 2.96, "Voronoi_volume_A3": 13.4}, "nearest_atom_to_that_site_now_A": 2.41, "Ta_to_that_A": 2.88, "over_the_lowest_form_eV": {"r²SCAN": 2.15}}, {"form": "F", "Ta": {"height_A": 3.96, "neighbours_A": {"Ir": [2.59, 2.59, 2.64, 2.64, 2.65, 2.65, 2.68, 2.68], "Al": [2.9, 2.97, 3.02, 3.02, 3.07, 3.1]}, "next_atom_beyond_those_A": 4.17, "Voronoi_volume_A3": 14.0, "from_the_nearest_Al_site_A": 0.04, "Bader_charge_e": 1.73}, "emptiest_Al_site_before_it_was_emptied": {"height_A": 0.0, "neighbours_A": {"Ir": [2.71, 2.71, 2.71, 2.71, 2.73, 2.73, 2.73, 2.73], "Al": [2.99, 2.99, 3.11, 3.11, 3.24, 3.24]}, "next_atom_beyond_those_A": 4.27, "Voronoi_volume_A3": 15.9}, "nearest_atom_to_that_site_now_A": 2.67, "Ta_to_that_A": 4.36, "over_the_lowest_form_eV": {"r²SCAN": 2.44}}], "main_hops": [{"hop": 1, "between_forms": ["C", "C"], "atoms_that_move_A": [["Ta", 2.75]], "Ta_at_the_top": {"height_A": 0.94, "neighbours_A": {"Ir": [2.46, 2.46, 2.5], "Al": [2.7, 2.71]}, "next_atom_beyond_those_A": 3.22, "Voronoi_volume_A3": 18.7, "moment_muB": 0.48}, "top_over_its_two_ends_eV": {"r²SCAN": [1.87, 1.87]}, "top_over_the_lowest_form_eV": {"r²SCAN": 3.09}}, {"hop": 2, "between_forms": ["D", "B"], "atoms_that_move_A": [["Ta", 2.74]], "Ta_at_the_top": {"height_A": 2.42, "neighbours_A": {"Ir": [2.38, 2.44, 2.45, 2.55]}, "next_atom_beyond_those_A": 3.0, "Voronoi_volume_A3": 18.5, "Bader_charge_e": 1.59}, "top_over_its_two_ends_eV": {"r²SCAN": [2.8, 3.85]}, "top_over_the_lowest_form_eV": {"r²SCAN": 4.74}}, {"hop": 3, "between_forms": ["E", "F"], "atoms_that_move_A": [["Al", 3.18]], "Al_at_the_top": {"height_A": 1.55, "neighbours_A": {"Ir": [2.29, 2.29, 2.35, 2.35]}, "next_atom_beyond_those_A": 3.21, "Voronoi_volume_A3": 18.6, "Bader_charge_e": 2.17}, "top_over_its_two_ends_eV": {"r²SCAN": [2.6, 2.31]}, "top_over_the_lowest_form_eV": {"r²SCAN": 4.75}}], "lowest_route_along_[001]": {"hops_in_a_repeat": 5, "repeat_A": {"[001]": 2.99, "[1-30]": 0.0}, "highest_hop": 1, "migration_barrier_eV": {"r²SCAN": 3.09, "PBEsol": 3.01, "RPBE": 2.77}}, "lowest_route_along_[1-30]": {"hops_in_a_repeat": 22, "repeat_A": {"[001]": 0.0, "[1-30]": 9.47}, "highest_hop": 3, "migration_barrier_eV": {"r²SCAN": 4.75, "PBEsol": 4.73, "RPBE": 4.19}}}], "result": {"in the perfect crystal": {"migration_barrier_eV": {"r²SCAN": 4.38, "PBEsol": 4.22, "RPBE": 3.91}}, "along [001]": {"migration_barrier_eV": {"r²SCAN": 3.09, "PBEsol": 3.01, "RPBE": 2.77}}, "along [1-30]": {"migration_barrier_eV": {"r²SCAN": 4.75, "PBEsol": 4.73, "RPBE": 4.19}}, "easiest_direction_less_the_perfect_crystal_eV": {"r²SCAN": -1.29, "PBEsol": -1.2, "RPBE": -1.14}, "with_the_segregation_energy_counted": {"about": "That difference plus the segregation energy is the change in the activation energy of the flux that this defect carries, while it's dilute and in equilibrium with the perfect crystal. A strongly bound one soon fills its sites, and then gains less. Another defect may carry more.", "easiest_direction_less_the_perfect_crystal_eV": {"r²SCAN": -2.49, "PBEsol": -2.42, "RPBE": -2.17}, "agreement": "The methods agree on the sign. In r²SCAN, PBEsol and RPBE that flux has a lower activation energy along the boundary. They span 0.32 eV, or 13% of the largest."}, "log10_rates": {"about": "The common logarithm of (kT/h) exp(−E/kT), per second, with that migration barrier as E. The prefactor is assumed, and entropies and correlation are left out, so it may be off by a few powers of ten. It's for a defect that is already there.", "at_100_C": {"easiest direction": {"r²SCAN": -28.8, "PBEsol": -27.8, "RPBE": -24.5, "spread": 4.3}, "perfect crystal": {"r²SCAN": -46.3, "PBEsol": -44.1, "RPBE": -39.9, "spread": 6.4}}, "at_400_C": {"easiest direction": {"r²SCAN": -10.0, "PBEsol": -9.4, "RPBE": -7.6, "spread": 2.4}, "perfect crystal": {"r²SCAN": -19.6, "PBEsol": -18.4, "RPBE": -16.1, "spread": 3.5}}}}, "structures": {"of": "Ta in place of Al, with one Al vacancy, at the boundary, relaxed in r²SCAN", "cell_A": [[8.9808, 0.0, 0.0], [0.0, 9.4666, 0.0], [0.0, 0.0, 25.6128]], "boundary_at_z_A": 12.81, "symbols": "Ir Ir Ir Ir Ir Ir Ir Ir Ir Al Al Al Al Al Al Al Al Al Al Al Al Al Al Al Ir Ir Ir Ir Ir Ir Ir Ir Ir Ir Ir Ir Ir Ir Ir Ir Ir Ir Ir Ir Ir Ir Ir Ir Ir Ir Ir Ir Ir Ir Ir Ir Ir Ir Ir Ir Ir Ir Ir Ir Ir Ir Ir Ir Ir Ir Ir Ir Ir Ir Ir Ir Ir Ir Ir Ir Ir Ir Ir Ir Ir Ir Ir Ir Ir Ir Ir Ir Ir Al Al Al Al Al Al Al Al Al Al Al Al Al Al Al Al Al Al Al Al Al Al Al Al Al Al Al Al Al Al Al Al Al Al Al Al Al Al Al Al Al Al Al Al Al Al Al Al Al Al Al Al Al Al Al Al Al Al Al Al Al Ta", "lowest_form_A": [[0.0, 9.08, 0.0], [0.0, 6.04, 1.29], [0.0, 6.04, 24.32], [2.99, 9.08, 0.0], [2.99, 6.04, 1.29], [2.99, 6.04, 24.32], [5.99, 9.08, 0.0], [5.99, 6.04, 1.29], [5.99, 6.04, 24.32], [1.5, 4.19, 0.0], [1.5, 1.36, 1.3], [1.5, 7.98, 1.96], [1.5, 7.98, 23.66], [1.5, 1.36, 24.31], [4.49, 4.19, 0.0], [4.49, 1.36, 1.3], [4.49, 7.98, 1.96], [4.49, 7.98, 23.66], [4.49, 1.36, 24.31], [7.48, 4.19, 0.0], [7.48, 1.36, 1.3], [7.48, 7.98, 1.96], [7.48, 7.98, 23.66], [7.48, 1.36, 24.31], [0.0, 3.26, 2.1], [0.0, 0.4, 3.09], [0.0, 7.09, 4.06], [0.0, 4.25, 5.01], [0.0, 1.41, 5.92], [0.01, 8.05, 6.93], [0.0, 5.23, 7.85], [0.0, 2.38, 8.77], [0.04, 9.06, 9.78], [0.06, 6.25, 10.85], [-0.01, 3.38, 11.5], [-0.01, 0.5, 12.81], [-0.01, 3.38, 14.11], [0.06, 6.26, 14.76], [0.04, 9.07, 15.84], [0.0, 2.39, 16.84], [0.0, 5.24, 17.76], [0.01, 8.06, 18.68], [0.0, 1.41, 19.69], [-0.0, 4.25, 20.6], [0.0, 7.09, 21.55], [-0.0, 0.39, 22.52], [0.0, 3.26, 23.51], [3.0, 3.26, 2.1], [3.0, 0.4, 3.09], [2.99, 7.09, 4.06], [3.0, 4.25, 5.01], [2.99, 1.41, 5.92], [2.99, 8.05, 6.93], [2.99, 5.23, 7.85], [2.99, 2.38, 8.77], [2.96, 9.06, 9.78], [2.94, 6.25, 10.84], [3.01, 3.38, 11.5], [3.01, 0.5, 12.81], [3.01, 3.38, 14.11], [2.94, 6.26, 14.77], [2.96, 9.06, 15.84], [2.99, 2.39, 16.84], [2.99, 5.24, 17.76], [2.99, 8.06, 18.68], [3.0, 1.41, 19.69], [2.99, 4.25, 20.6], [2.99, 7.09, 21.55], [2.99, 0.39, 22.52], [2.99, 3.26, 23.51], [5.99, 3.26, 2.1], [5.99, 0.39, 3.1], [5.99, 7.09, 4.07], [5.99, 4.25, 5.01], [5.99, 1.41, 5.93], [5.99, 8.06, 6.94], [5.99, 5.23, 7.84], [5.99, 2.38, 8.77], [5.99, 9.05, 9.76], [5.99, 6.21, 10.75], [5.99, 3.41, 11.52], [5.99, 0.4, 12.81], [5.99, 3.41, 14.09], [5.99, 6.21, 14.87], [5.99, 9.06, 15.86], [5.99, 2.38, 16.84], [5.99, 5.23, 17.77], [5.99, 8.06, 18.67], [5.99, 1.41, 19.68], [5.99, 4.25, 20.6], [5.99, 7.09, 21.55], [5.99, 0.39, 22.52], [5.99, 3.26, 23.51], [1.5, 5.18, 3.1], [1.5, 2.36, 4.01], [1.5, 8.96, 5.01], [1.5, 6.16, 5.94], [1.5, 3.31, 6.91], [1.5, 0.51, 7.86], [1.5, 7.12, 8.9], [1.5, 4.3, 9.76], [1.5, 1.44, 10.85], [1.5, 5.0, 12.81], [1.5, 1.44, 14.76], [1.5, 4.31, 15.86], [1.5, 7.12, 16.71], [1.5, 0.51, 17.76], [1.5, 3.32, 18.71], [1.5, 6.16, 19.67], [1.5, 8.96, 20.61], [1.5, 2.36, 21.6], [1.5, 5.18, 22.52], [4.49, 5.18, 3.1], [4.49, 2.36, 4.02], [4.49, 8.96, 5.01], [4.49, 6.17, 5.94], [4.49, 3.31, 6.91], [4.47, 0.5, 7.88], [4.46, 7.11, 8.86], [4.48, 4.32, 9.75], [4.5, 1.46, 10.82], [4.46, 8.13, 11.52], [4.48, 5.24, 12.81], [4.46, 8.14, 14.09], [4.5, 1.47, 14.79], [4.48, 4.32, 15.86], [4.46, 7.11, 16.75], [4.47, 0.5, 17.74], [4.49, 3.31, 18.7], [4.49, 6.17, 19.67], [4.49, 8.96, 20.6], [4.49, 2.36, 21.6], [4.49, 5.18, 22.52], [7.48, 5.18, 3.1], [7.48, 2.36, 4.02], [7.48, 8.96, 5.01], [7.48, 6.17, 5.94], [7.48, 3.31, 6.91], [7.51, 0.5, 7.88], [7.51, 7.11, 8.86], [7.5, 4.32, 9.75], [7.48, 1.47, 10.82], [7.52, 8.14, 11.52], [7.5, 5.24, 12.81], [7.52, 8.14, 14.09], [7.48, 1.47, 14.79], [7.5, 4.32, 15.86], [7.51, 7.11, 16.75], [7.51, 0.5, 17.74], [7.48, 3.31, 18.7], [7.48, 6.17, 19.67], [7.48, 8.96, 20.6], [7.48, 2.36, 21.6], [7.48, 5.18, 22.52], [1.5, 7.78, 12.8]], "top_of_the_easiest_route_A": [[0.0, 9.08, 0.0], [0.0, 6.04, 1.29], [0.0, 6.04, 24.32], [2.99, 9.08, 0.0], [2.99, 6.04, 1.29], [2.99, 6.04, 24.32], [5.99, 9.08, 0.0], [5.99, 6.04, 1.29], [5.99, 6.04, 24.32], [1.5, 4.19, 0.0], [1.5, 1.36, 1.3], [1.5, 7.98, 1.96], [1.5, 7.98, 23.66], [1.5, 1.36, 24.31], [4.49, 4.19, 0.0], [4.49, 1.36, 1.3], [4.49, 7.98, 1.96], [4.49, 7.98, 23.66], [4.49, 1.36, 24.31], [7.48, 4.19, 0.0], [7.48, 1.36, 1.3], [7.48, 7.98, 1.96], [7.48, 7.98, 23.66], [7.48, 1.36, 24.31], [0.0, 3.25, 2.09], [-0.0, 0.38, 3.08], [-0.0, 7.06, 4.05], [-0.0, 4.21, 4.99], [-0.01, 1.36, 5.9], [-0.01, 8.0, 6.9], [-0.0, 5.17, 7.81], [-0.0, 2.32, 8.76], [0.04, 8.99, 9.76], [0.01, 6.14, 10.73], [0.01, 3.34, 11.53], [-0.01, 0.55, 12.88], [-0.0, 3.5, 14.1], [-0.02, 6.28, 14.89], [-0.01, 9.14, 15.91], [-0.0, 2.46, 16.88], [0.01, 5.29, 17.8], [0.0, 8.11, 18.71], [0.0, 1.46, 19.71], [0.0, 4.29, 20.62], [0.0, 7.12, 21.56], [0.0, 0.41, 22.53], [0.0, 3.27, 23.52], [2.99, 3.25, 2.09], [2.99, 0.38, 3.08], [2.99, 7.06, 4.02], [2.99, 4.21, 4.99], [2.99, 1.37, 5.9], [3.0, 7.99, 6.84], [3.0, 5.16, 7.79], [3.0, 2.3, 8.74], [3.0, 8.97, 9.56], [3.0, 5.99, 10.6], [3.0, 3.29, 11.51], [3.0, 0.79, 13.11], [3.0, 3.52, 14.12], [3.0, 6.39, 14.76], [3.0, 9.15, 15.89], [3.0, 2.48, 16.88], [3.0, 5.31, 17.77], [2.99, 8.11, 18.7], [2.99, 1.46, 19.71], [2.99, 4.29, 20.61], [2.99, 7.12, 21.56], [2.99, 0.41, 22.53], [2.99, 3.27, 23.52], [5.99, 3.25, 2.09], [5.99, 0.38, 3.08], [5.99, 7.06, 4.05], [5.99, 4.21, 4.99], [6.0, 1.36, 5.9], [6.0, 8.0, 6.9], [5.99, 5.17, 7.81], [5.99, 2.32, 8.76], [5.95, 8.99, 9.76], [5.98, 6.14, 10.73], [5.98, 3.34, 11.53], [6.0, 0.55, 12.88], [5.99, 3.5, 14.1], [6.0, 6.28, 14.89], [6.0, 9.14, 15.91], [5.99, 2.46, 16.88], [5.98, 5.29, 17.8], [5.98, 8.12, 18.71], [5.99, 1.46, 19.71], [5.99, 4.29, 20.62], [5.99, 7.12, 21.56], [5.99, 0.41, 22.53], [5.99, 3.27, 23.52], [1.5, 5.16, 3.08], [1.49, 2.33, 4.0], [1.5, 8.92, 4.99], [1.5, 6.12, 5.92], [1.5, 3.26, 6.9], [1.47, 0.45, 7.8], [1.48, 7.05, 8.83], [1.47, 4.18, 9.71], [1.54, 1.33, 10.88], [1.51, 5.3, 12.76], [1.38, 8.23, 14.03], [1.45, 1.61, 14.89], [1.51, 4.41, 15.87], [1.51, 7.19, 16.76], [1.51, 0.57, 17.79], [1.5, 3.38, 18.73], [1.5, 6.21, 19.69], [1.5, 9.0, 20.62], [1.5, 2.39, 21.62], [1.5, 5.2, 22.52], [4.49, 5.16, 3.08], [4.49, 2.33, 4.0], [4.49, 8.92, 4.99], [4.49, 6.12, 5.92], [4.49, 3.26, 6.9], [4.52, 0.45, 7.8], [4.51, 7.05, 8.83], [4.52, 4.18, 9.71], [4.46, 1.33, 10.88], [4.48, 5.3, 12.76], [4.62, 8.24, 14.03], [4.54, 1.61, 14.89], [4.48, 4.41, 15.87], [4.48, 7.19, 16.76], [4.48, 0.57, 17.79], [4.49, 3.38, 18.73], [4.49, 6.21, 19.69], [4.49, 9.0, 20.62], [4.49, 2.39, 21.62], [4.49, 5.2, 22.52], [7.48, 5.16, 3.09], [7.48, 2.34, 4.0], [7.48, 8.92, 4.99], [7.48, 6.12, 5.92], [7.48, 3.26, 6.91], [7.48, 0.42, 7.91], [7.49, 7.06, 8.85], [7.49, 4.28, 9.77], [7.49, 1.42, 10.82], [7.49, 8.1, 11.51], [7.49, 5.28, 12.76], [7.48, 8.21, 14.1], [7.49, 1.57, 14.78], [7.48, 4.37, 15.89], [7.48, 7.17, 16.8], [7.48, 0.58, 17.8], [7.48, 3.38, 18.74], [7.48, 6.21, 19.69], [7.48, 8.99, 20.62], [7.48, 2.39, 21.62], [7.48, 5.2, 22.52], [2.99, 8.09, 11.87]]}, "notes_on_the_results": {"doubts": ["For Ta in place of Al, with one Al vacancy, at the boundary: its route along [1-30] passes a form with an atom on another element's site, and such routes weren't sought systematically."]}, "run_times": ["search for forms and paths on the learned potential PET-MAD, 2 runs (155 atoms): 34 to 2,197 s each on 16 vCPUs (AMD EPYC, AMD EPYC 9755).", "force constants on the learned potential PET-MAD, from which DFT's optimiser starts, 12 runs (155 atoms): 34 to 349 s each on 8 vCPUs (AMD EPYC, AMD EPYC 9755, Intel Xeon).", "r²SCAN relaxations of forms, paths and saddles in the DFT code, 15 runs (155 atoms): 10 to 163 s each on one H100.", "search for forms and paths on the learned potential PET-MAD, 15 runs (127 to 155 atoms): 2 to 245 s each on 8 vCPUs (AMD EPYC, AMD EPYC 9755, Intel Xeon).", "r²SCAN single point, with a search for lower electronic states, in the DFT code, 11 runs (127 to 155 atoms): 37 to 70 s each on one H100.", "PBEsol stresses of the perfect crystal, for its lattice, in the DFT code (2 atoms): 8 s on 16 vCPUs (AMD EPYC).", "PBEsol single point, with a search for lower electronic states, in the DFT code, 6 runs (127 to 155 atoms): 18 to 26 s each on one H100.", "RPBE stresses of the perfect crystal, for its lattice, in the DFT code (2 atoms): 8 s on 16 vCPUs (AMD EPYC).", "RPBE single point, with a search for lower electronic states, in the DFT code, 6 runs (127 to 155 atoms): 18 to 60 s each on one H100.", "r²SCAN single point, with a search for lower electronic states, in the DFT code, 2 runs (128 to 156 atoms): 322 to 903 s each on 16 vCPUs (AMD EPYC).", "PBEsol single point, with a search for lower electronic states, in the DFT code (156 atoms): 20 s on one H200.", "RPBE single point, with a search for lower electronic states, in the DFT code (156 atoms): 16 s on one H200.", "r²SCAN relaxations of forms, paths and saddles in the DFT code, 3 runs (127 atoms): 465 to 984 s each on 8 vCPUs (AMD EPYC 9755).", "PBEsol single point, with a search for lower electronic states, in the DFT code (128 atoms): 93 s on 16 vCPUs (AMD EPYC).", "RPBE single point, with a search for lower electronic states, in the DFT code (128 atoms): 83 s on 16 vCPUs (AMD EPYC)."]}